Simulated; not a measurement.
{"material": "Pnma Bi₂S₃(100) on Fdd2 Sr₃As₄(010)", "family": "junctions of semiconductors and insulators", "design": {"substrate": "Sr3As4", "film": "Bi2S3", "fit": 1}, "method": "One abrupt interface between two stoichiometric slabs in vacuum, at 0 K, with the film strained to the substrate. Indices are on the axes of each space group's standard setting. Each crystal was relaxed beforehand in r²SCAN+rVV10 in VASP. The learned potential PET-MAD ranked its faces and endings, and with D3 chose the arrangement, and but for magnetic metals and some other magnets set the film's thinning and inner displacements and each slab's far face, which DFT holds as they are. r²SCAN+rVV10 in our DFT code (PAW, 480 eV, dipole correction) relaxed up to 6 Å on each side of the interface, and the same atoms of each slab alone, for up to three pairs of endings. The values are those of the pair with the highest work of separation less the cost of its two cuts, which is the potential's less what the bare slabs gain in DFT. Band edges are those of the unstrained bulk crystals in HSE06, plus any spin–orbit shift, lined up by the atoms' potentials in each slab's middle, and followed to the interface along any field there. The spin–orbit shifts of Bi₂S₃ are HSE06's own, on that build. They're how far the whole zone's edges move, against the mean potential, when the coupling is turned on. The spin–orbit shifts of Sr₃As₄ are from r²SCAN in VASP.", "check_against_measurements": {"summary": "The valence offsets were compared with published measurements on 103 pairs, whatever face was measured, and the conduction offsets on 40, many of them derived from measured gaps. They were 0.91 and 0.93 eV off (root mean square). Half of the valence offsets were within 0.38 eV, but 19 missed by over 1 eV, and the worst by 3.9 eV. Sorted afterwards, those with a face that is said to be made neutral by a partly filled plane, or with a warning of a field, did no better than predicting no change, and those with a gap of over 6 eV were about 1.2 eV off. The work and the dipole are unchecked. About a fifth of the library was added after this comparison: most of its magnets, ordered alloys and semimetals, every crystal of over 24 atoms, and those with Pr, Nd or a noble gas.", "properties": {"valence offset": {"bar": "missed, with a mean error in a change of 0.92 eV, against a bar of 0.35 and 1.76 for predicting no change", "least_change_taken_as_resolved": "0.95 eV"}, "conduction offset": {"bar": "missed, with a mean error in a change of 0.70 eV, against a bar of 0.35 and 1.42 for predicting no change", "least_change_taken_as_resolved": "0.95 eV"}}}, "known_limit": "Our DFT code often warns that a k-mesh, which is shifted off Γ, lacks the crystal's symmetry. For 107 bulk crystals with that warning, the HSE06 gaps were within 0.1 eV of VASP's. Its effect on the slabs is untested.", "warnings": ["Nothing tests how far the two crystals would react in time, or whether this interface could be grown. Other faces, endings or oxygen contents can give very different values."], "caution": "Some of these results are doubtful; see the notes after them.", "substrate": {"formula": "Sr3As4", "space_group": "Fdd2", "lattice_lengths_A": [14.872, 17.891, 5.984], "face": "(010)", "cells_in_the_ending": 1, "outer_planes_before_relaxing": "SrAs, SrAs₂ at 1.5 Å, SrAs at 2.9 Å", "on_the_relaxed_bare_face": "each element's outermost atom lies at a depth of 0.0 Å for As and 0.0 Å for Sr", "hse06_gap_eV": 1.12, "r2scan_rvv10_gap_without_spin_orbit_coupling_eV": 0.83, "spin_orbit_coupling_included": true, "bare_ionisation_energy_eV": 3.76, "bare_electron_affinity_eV": 2.64}, "film": {"formula": "Bi2S3", "space_group": "Pnma", "lattice_lengths_A": [11.379, 3.986, 11.102], "face": "(100)", "cells_in_the_ending": 1, "outer_planes_before_relaxing": "S, Bi at 0.6 Å, S at 1.0 Å, S at 1.9 Å", "on_the_relaxed_bare_face": "each element's outermost atom lies at a depth of 0.0 Å for S and 0.8 Å for Bi", "note": "The lattice lengths are the unstrained crystal's, and the bare levels the strained film's.", "hse06_gap_eV": 1.47, "r2scan_rvv10_gap_without_spin_orbit_coupling_eV": 1.64, "spin_orbit_coupling_included": true, "bare_ionisation_energy_eV": 6.13, "bare_electron_affinity_eV": 4.67}, "fit": "2 cells of Bi₂S₃(100) on 2 of Sr₃As₄(010), with [010] along [101], in 89.0 Å² and 150 atoms; the film is strained by +2.4% and −1.8% in the plane and +0.2% along its normal", "values": {"valence_offset_eV": null, "conduction_offset_eV": null, "work_of_separation_J_per_m2": 0.53, "shortest_distance_across_A": 2.78, "interface_dipole_eV": null, "alignment": null}, "standard_errors": {}, "definitions": {"valence_offset_eV": "The film's valence edge less the substrate's.", "conduction_offset_eV": "The film's conduction edge less the substrate's.", "work_of_separation_J_per_m2": "The energy to part the interface into two relaxed slabs, with the film still strained.", "shortest_distance_across_A": "The shortest distance between an atom of the substrate and one of the film.", "interface_dipole_eV": "How far joining raises the film's levels against the substrate's, from where a common vacuum level puts them."}, "search": ["the learned potential PET-MAD, with D3's dispersion, relaxed 32 placings, and has a work of separation of 0.63 J/m² for this one", "Sr₃As₄ ends, before relaxing and in one cell of its face, in SrAs, SrAs₂ at 1.5 Å, SrAs at 2.9 Å", "Bi₂S₃ ends, before relaxing and in one cell of its face, in S, Bi at 0.6 Å, S at 1.0 Å, S at 1.9 Å"], "other_endings": [], "bonding": "shortest distance across 2.78 Å (Bi–As, the film's atom first); contacts within 1.17 times their covalent radii and 0.7 Å of both atoms' shortest: Bi–As 1.1 per nm² at 2.78 Å, S–Sr 5.6 per nm² at 3.01–3.39 Å", "structure": {"cell_A": [[2.992, 7.436, 0.0], [-8.975, 7.436, 0.0], [0.0, 0.0, 60.48]], "symbols": "Sr As As Sr As As Sr Sr As As Sr As As Sr Sr As As Sr As As Sr Sr As As Sr As As Sr Sr As As Sr As As Sr Sr As As Sr As As Sr Sr As As Sr As As Sr Sr As As Sr As As Sr Sr As As Sr As As Sr Sr As As Sr As As Sr S Bi S S Bi Bi S S Bi S S Bi S S Bi Bi S S Bi S S Bi S S Bi Bi S S Bi S S Bi S S Bi Bi S S Bi S S Bi S S Bi Bi S S Bi S S Bi S S Bi Bi S S Bi S S Bi S S Bi Bi S S Bi S S Bi S S Bi Bi S S Bi S", "substrate_atoms": 70, "positions_from_the_learned_potential_A": [[1.48, 3.94, 7.94], [-1.53, 4.97, 7.84], [-6.03, 8.73, 9.06], [-5.98, 14.81, 9.41], [-0.03, 6.24, 9.33], [-7.56, 9.88, 10.67], [-4.6, 11.14, 10.75], [-6.16, 7.48, 12.26], [-6.11, 13.56, 12.33], [-4.47, 9.88, 13.7], [-7.47, 11.15, 13.74], [-1.48, 5.0, 13.78], [-6.09, 8.71, 15.16], [2.84, 7.4, 15.22], [-4.64, 11.12, 16.73], [1.39, 4.99, 16.78], [0.01, 1.28, 18.17], [-5.98, 7.44, 18.21], [-5.97, 13.59, 18.25], [-4.6, 9.88, 19.64], [1.35, 3.75, 19.69], [-3.14, 7.47, 21.2], [-0.11, 6.16, 21.26], [-7.47, 9.88, 22.64], [-1.49, 3.72, 22.68], [1.51, 5.0, 22.73], [-0.1, 1.3, 24.12], [-0.17, 7.39, 24.15], [1.41, 3.8, 25.63], [-1.57, 4.93, 25.77], [-5.83, 8.61, 27.07], [0.01, 0.1, 27.24], [-0.01, 6.17, 27.23], [-7.32, 10.03, 28.35], [-4.31, 10.89, 28.72], [-4.5, 3.94, 7.94], [-4.53, 12.41, 7.84], [-0.05, 8.73, 9.06], [-2.99, 7.37, 9.41], [-6.02, 6.24, 9.33], [-1.58, 9.88, 10.67], [-1.61, 3.7, 10.75], [-0.17, 7.48, 12.26], [-3.12, 6.13, 12.33], [-1.48, 2.44, 13.7], [-4.48, 3.72, 13.74], [-4.47, 12.43, 13.78], [-0.11, 8.71, 15.16], [-3.14, 7.4, 15.22], [-1.65, 3.69, 16.73], [-4.6, 4.99, 16.78], [-2.98, 8.71, 18.17], [0.01, 7.44, 18.21], [-2.98, 6.16, 18.25], [-1.61, 2.44, 19.64], [-1.65, 11.19, 19.69], [2.84, 7.47, 21.2], [-6.09, 6.16, 21.26], [-1.48, 9.88, 22.64], [-4.48, 11.15, 22.68], [-4.47, 5.0, 22.73], [-3.12, 8.74, 24.09], [-6.17, 7.38, 24.2], [-1.64, 11.18, 25.67], [-4.57, 12.45, 25.83], [0.0, 8.68, 26.97], [-2.93, 7.42, 27.1], [-6.02, 6.13, 27.41], [-1.5, 9.8, 28.47], [-1.57, 3.51, 28.77], [-3.95, 8.52, 52.64], [-1.7, 9.78, 51.89], [-5.97, 11.38, 51.69], [-2.13, 3.53, 50.67], [-5.61, 9.06, 50.48], [0.61, 4.7, 49.89], [-2.6, 10.16, 49.54], [-7.86, 9.76, 48.72], [-3.19, 3.97, 48.32], [-0.78, 5.17, 47.67], [-5.24, 8.86, 46.85], [-6.14, 11.37, 46.23], [-1.88, 9.75, 45.8], [0.4, 2.67, 44.97], [-3.82, 8.39, 44.59], [-0.93, 5.23, 44.23], [-5.15, 10.95, 43.85], [-2.88, 3.87, 43.02], [-7.58, 9.69, 42.59], [0.49, 4.76, 41.98], [-4.0, 8.48, 41.15], [-1.6, 9.68, 40.53], [-5.87, 11.3, 40.1], [-2.16, 3.51, 39.26], [-5.41, 8.95, 38.89], [0.66, 4.66, 38.53], [-2.59, 10.1, 38.15], [-7.86, 9.75, 37.32], [-3.16, 3.93, 36.89], [-0.76, 5.14, 36.28], [-5.43, 8.74, 35.25], [-6.74, 11.05, 35.09], [-1.93, 9.47, 34.25], [0.26, 2.49, 33.69], [-3.92, 8.2, 33.05], [-1.23, 5.09, 32.86], [-4.89, 10.71, 31.71], [-3.0, 3.76, 31.42], [-7.57, 9.55, 31.14], [0.45, 4.55, 30.69], [-5.45, 4.8, 52.64], [-3.19, 6.06, 51.89], [-7.47, 7.66, 51.69], [-0.64, 7.25, 50.67], [-4.11, 12.78, 50.48], [-0.88, 0.98, 49.89], [-4.1, 6.44, 49.54], [-6.37, 13.47, 48.72], [-1.7, 7.69, 48.32], [0.71, 8.88, 47.67], [-3.75, 12.57, 46.85], [-7.64, 7.65, 46.23], [-3.37, 6.04, 45.8], [1.9, 6.39, 44.97], [-5.32, 4.67, 44.59], [0.57, 8.95, 44.23], [-6.65, 7.23, 43.85], [-1.38, 7.59, 43.02], [-6.08, 13.41, 42.59], [-1.0, 1.04, 41.98], [-5.49, 4.76, 41.15], [-3.1, 5.97, 40.53], [-7.36, 7.58, 40.1], [-0.67, 7.23, 39.26], [-3.92, 12.66, 38.89], [-0.83, 0.95, 38.53], [-4.09, 6.38, 38.15], [-6.37, 13.46, 37.32], [-1.66, 7.65, 36.89], [0.73, 8.86, 36.28], [-3.99, 12.25, 35.32], [-7.85, 7.35, 34.77], [-3.55, 5.89, 34.35], [1.8, 6.18, 33.55], [-2.59, 11.91, 33.17], [0.24, 8.77, 32.52], [-6.76, 6.95, 32.37], [-1.6, 7.29, 31.36], [-6.15, 13.23, 31.26], [-0.94, 0.87, 30.35]], "relaxed_positions_A": [[1.48, 3.94, 7.94], [-1.53, 4.97, 7.84], [-6.03, 8.73, 9.06], [-5.98, 14.81, 9.41], [-0.03, 6.24, 9.33], [-7.56, 9.88, 10.67], [-4.6, 11.14, 10.75], [-6.16, 7.48, 12.26], [-6.11, 13.56, 12.33], [-4.47, 9.88, 13.7], [-7.47, 11.15, 13.74], [-1.48, 5.0, 13.78], [-6.09, 8.71, 15.16], [2.84, 7.4, 15.22], [-4.64, 11.12, 16.73], [1.39, 4.99, 16.78], [0.01, 1.28, 18.17], [-5.98, 7.44, 18.21], [-5.97, 13.59, 18.25], [-4.6, 9.88, 19.64], [1.35, 3.75, 19.69], [-3.14, 7.47, 21.2], [-0.11, 6.16, 21.26], [-7.47, 9.88, 22.64], [-1.49, 3.72, 22.68], [1.51, 5.0, 22.73], [-0.09, 1.28, 24.11], [-0.17, 7.38, 24.15], [1.41, 3.8, 25.6], [-1.56, 4.92, 25.78], [-5.84, 8.62, 27.07], [0.01, 0.1, 27.18], [-0.0, 6.19, 27.27], [-7.34, 10.07, 28.35], [-4.31, 10.9, 28.74], [-4.5, 3.94, 7.94], [-4.53, 12.41, 7.84], [-0.05, 8.73, 9.06], [-2.99, 7.37, 9.41], [-6.02, 6.24, 9.33], [-1.58, 9.88, 10.67], [-1.61, 3.7, 10.75], [-0.17, 7.48, 12.26], [-3.12, 6.13, 12.33], [-1.48, 2.44, 13.7], [-4.48, 3.72, 13.74], [-4.47, 12.43, 13.78], [-0.11, 8.71, 15.16], [-3.14, 7.4, 15.22], [-1.65, 3.69, 16.73], [-4.6, 4.99, 16.78], [-2.98, 8.71, 18.17], [0.01, 7.44, 18.21], [-2.98, 6.16, 18.25], [-1.61, 2.44, 19.64], [-1.65, 11.19, 19.69], [2.84, 7.47, 21.2], [-6.09, 6.16, 21.26], [-1.48, 9.88, 22.64], [-4.48, 11.15, 22.68], [-4.47, 5.0, 22.73], [-3.12, 8.72, 24.09], [-6.16, 7.37, 24.19], [-1.63, 11.16, 25.67], [-4.55, 12.42, 25.87], [0.01, 8.7, 26.96], [-2.91, 7.44, 27.08], [-6.02, 6.15, 27.46], [-1.5, 9.8, 28.5], [-1.59, 3.54, 28.72], [-3.96, 8.57, 52.64], [-1.7, 9.83, 51.89], [-5.98, 11.42, 51.69], [-2.14, 3.58, 50.67], [-5.61, 9.1, 50.48], [0.61, 4.74, 49.89], [-2.61, 10.21, 49.54], [-7.87, 9.8, 48.72], [-3.2, 4.02, 48.32], [-0.79, 5.21, 47.67], [-5.25, 8.9, 46.85], [-6.15, 11.41, 46.23], [-1.88, 9.8, 45.81], [0.39, 2.72, 44.97], [-3.83, 8.43, 44.59], [-0.94, 5.27, 44.23], [-5.16, 10.99, 43.86], [-2.89, 3.91, 43.02], [-7.59, 9.73, 42.59], [0.49, 4.8, 41.98], [-4.01, 8.52, 41.15], [-1.61, 9.73, 40.53], [-5.88, 11.34, 40.11], [-2.17, 3.55, 39.27], [-5.42, 8.99, 38.89], [0.65, 4.71, 38.53], [-2.6, 10.15, 38.15], [-7.87, 9.79, 37.32], [-3.17, 3.97, 36.89], [-0.77, 5.18, 36.28], [-5.41, 8.72, 35.28], [-6.72, 11.0, 35.01], [-1.91, 9.45, 34.3], [0.24, 2.49, 33.71], [-3.89, 8.21, 33.09], [-1.2, 5.08, 32.85], [-4.93, 10.69, 31.79], [-3.0, 3.78, 31.42], [-7.55, 9.56, 31.08], [0.43, 4.55, 30.7], [-5.46, 4.85, 52.64], [-3.2, 6.11, 51.89], [-7.48, 7.71, 51.69], [-0.64, 7.3, 50.67], [-4.12, 12.82, 50.48], [-0.89, 1.03, 49.89], [-4.11, 6.49, 49.54], [-6.38, 13.52, 48.72], [-1.7, 7.74, 48.32], [0.7, 8.93, 47.67], [-3.76, 12.62, 46.85], [-7.65, 7.69, 46.23], [-3.38, 6.08, 45.81], [1.89, 6.43, 44.97], [-5.33, 4.72, 44.59], [0.56, 8.99, 44.23], [-6.65, 7.28, 43.86], [-1.39, 7.63, 43.02], [-6.09, 13.45, 42.59], [-1.01, 1.08, 41.98], [-5.5, 4.8, 41.15], [-3.1, 6.01, 40.53], [-7.37, 7.62, 40.11], [-0.68, 7.27, 39.27], [-3.93, 12.71, 38.89], [-0.84, 0.99, 38.53], [-4.1, 6.43, 38.15], [-6.37, 13.51, 37.32], [-1.67, 7.69, 36.89], [0.72, 8.9, 36.28], [-3.97, 12.27, 35.38], [-7.84, 7.32, 34.74], [-3.53, 5.87, 34.4], [1.81, 6.2, 33.54], [-2.56, 11.91, 33.24], [0.3, 8.77, 32.46], [-6.75, 6.91, 32.37], [-1.6, 7.32, 31.37], [-6.16, 13.23, 31.23], [-0.97, 0.87, 30.33]], "largest_force_eV_per_A": 0.022}, "notes_on_the_results": {"warnings": ["The comparison with measurements had no search of the whole zone, and took every spin–orbit shift from r²SCAN, so it doesn't test how the edges of Bi₂S₃ are found here."], "why_null": "Values of valence_offset_eV, conduction_offset_eV, interface_dipole_eV and alignment that aren't known to be sound are left out."}, "run_times": ["structure search with the learned potential PET-MAD and D3 (150 atoms): 375 s on 16 vCPUs (AMD EPYC).", "r²SCAN+rVV10 potentials and edges of a bulk crystal in our DFT code, 2 runs (14 to 20 atoms): 10 to 22 s each on 16 vCPUs (AMD EPYC, Intel Xeon).", "HSE06 band edges of a bulk crystal in our DFT code (14 atoms): 25 s on 16 vCPUs (AMD EPYC).", "HSE06 band edges of a bulk crystal in our DFT code (20 atoms): 10 s on 60 vCPUs (AMD EPYC).", "r²SCAN+rVV10 relaxation of a slab in our DFT code, 3 runs (70 to 150 atoms): 64 to 739 s each on 16 vCPUs (AMD EPYC).", "r²SCAN+rVV10 single point of a slab in our DFT code, 3 runs (70 to 150 atoms): 44 to 473 s each on 16 vCPUs (AMD EPYC, Intel Xeon).", "HSE06 band edges of Sr₃As₄, at listed points and over the zone, in our DFT code (14 atoms): 26 s on 16 vCPUs (AMD EPYC).", "HSE06 band edges of Bi₂S₃, at listed points and over the zone, in our DFT code (20 atoms): 26 s on 16 vCPUs (AMD EPYC).", "HSE06 band edges of Bi₂S₃ over the zone, without and with spin–orbit coupling, each started from r²SCAN, in our DFT code (20 atoms): 191 s on 16 vCPUs (Intel Xeon)."]}